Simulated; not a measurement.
{"material": "P2₁3 PtAl(100) on Pnma Mg₂SiO₄(010)", "family": "metals on semiconductors and insulators", "design": {"substrate": "Mg2SiO4", "film": "PtAl", "fit": 1}, "method": "One abrupt interface between two stoichiometric slabs in vacuum, at 0 K, with the film strained to the substrate. Indices are on the axes of each space group's standard setting. Each crystal was relaxed beforehand in r²SCAN+rVV10 in VASP. The learned potential PET-MAD ranked its faces and endings, and with D3 chose the arrangement, and but for magnetic metals and some other magnets set the film's thinning and inner displacements and each slab's far face, which DFT holds as they are. r²SCAN+rVV10 in our DFT code (PAW, 480 eV, dipole correction) relaxed up to 6 Å on each side of the interface, and the same atoms of each slab alone, for up to three pairs of endings. The values are those of the pair with the highest work of separation less the cost of its two cuts, which is the potential's less what the bare slabs gain in DFT. Band edges are those of the unstrained bulk crystals in HSE06, plus any spin–orbit shift from r²SCAN in VASP, lined up by the atoms' potentials in each slab's middle, and followed to the interface along any field there.", "check_against_measurements": {"summary": "The barriers were compared with published measurements on 249 pairs, whatever face was measured and with a pair's two barriers related by its measured gap, and were 0.45 eV off for electrons and 0.53 for holes (root mean square), with the largest misses on wide gaps. Their differences between two substrates under one metal beat predicting none, though for electrons only narrowly without the gaps of over 5 eV, but those between two metals on one substrate didn't: they were 0.44 eV off against 0.38, though 70% of those measured at 0.2 eV or more had the right sign. The works were compared with those of 62 pairs, mostly from liquid drops on ceramics or glass and then raised by 28% (the median by which the solid metals' calculated surface energies exceed their liquids' measured surface tensions), and were 0.76 J/m² too high on average, most of all on nitrides, SiC and diamond, and their differences were worse than predicting none (1.04 against 0.54 J/m²). The dipole is unchecked. Where two metals' barriers were calculated to differ by 0.65 eV or more, the measured difference was typically a third of that, so a ranking of metals is the calculation's, and may not hold in real contacts. The 25 electron barriers that were calculated at 0.6 eV or less, with 1.5 eV or more for holes, were 0.5 eV too low on average. About a fifth of the library was added after this comparison: most of its magnets, ordered alloys and semimetals, every crystal of over 24 atoms, and those with Pr, Nd or a noble gas. Eleven electron barriers with those metals, seven of them Cr's, were then 0.77 eV off, or 0.43 without Cr on BN, which was 2.2 eV too low. Three more were stopped unfinished.", "properties": {"electron barrier": {"bar": "missed, with an error in a change of substrate of 0.63 eV, against a bar of 0.40 and 1.31 for predicting no change", "least_change_taken_as_resolved": "0.65 eV"}, "hole barrier": {"bar": "missed, with an error in a change of substrate of 0.80 eV, against a bar of 0.40 and 1.71 for predicting no change", "least_change_taken_as_resolved": "0.8 eV"}}, "failed": {"a barrier's change between two metals on one substrate": "an error of 0.44 eV, against a bar of 0.40 and 0.38 for predicting no change", "work of separation": "an error in a change of 1.04 J/m², against a bar of 0.45 and 0.54 for predicting no change"}}, "known_limit": "Against measurements of liquid metals on crystals with a gap, this method's works of separation did worse than predicting no change. They are those of ideal, clean faces, and can be many times the measured ones, above all on diamond, SiC and nitrides.", "warnings": ["Only those faces of Mg₂SiO₄ that have small cells were tried, so it may have one of lower energy.", "Nothing tests how far the two crystals would react in time, or whether this interface could be grown. Other faces, endings or oxygen contents can give very different values."], "caution": "Some of these results are doubtful; see the notes after them.", "substrate": {"formula": "Mg2SiO4", "space_group": "Pnma", "lattice_lengths_A": [10.116, 5.941, 4.739], "face": "(010)", "cells_in_the_ending": 1, "outer_planes_before_relaxing": "MgO₂, Mg₂Si₂O₄ at 1.5 Å, Mg₂O₂ at 2.9 Å (the cut goes through a plane of Mg₂O₄, and leaves it partly filled, with MgO₂)", "on_the_relaxed_bare_face": "each element's outermost atom lies at a depth of 0.0 Å for O, 0.2 Å for Mg and 1.3 Å for Si", "hse06_gap_eV": 6.78, "r2scan_rvv10_gap_without_spin_orbit_coupling_eV": 5.67, "spin_orbit_coupling_included": false, "bare_ionisation_energy_eV": 7.77, "bare_electron_affinity_eV": 0.99}, "film": {"formula": "PtAl", "space_group": "P2_13", "lattice_lengths_A": [4.869, 4.869, 4.869], "face": "(100)", "cells_in_the_ending": 1, "outer_planes_before_relaxing": "PtAl, PtAl at 0.9 Å, PtAl at 2.4 Å", "on_the_relaxed_bare_face": "each element's outermost atom lies at a depth of 0.0 Å for Al and 0.0 Å for Pt", "note": "The lattice lengths are the unstrained crystal's, and the bare levels the strained film's.", "bare_work_function_eV": 4.64}, "fit": "2 cells of PtAl(100) on 1 of Mg₂SiO₄(010), with [010] along [001], in 47.9 Å² and 138 atoms; the film is strained by +3.9% and −2.7% in the plane and −0.2% along its normal", "values": {"electron_barrier_eV": 2.65, "hole_barrier_eV": 4.13, "work_of_separation_J_per_m2": 1.9, "shortest_distance_across_A": 1.78, "interface_dipole_eV": 1.0}, "standard_errors": {}, "definitions": {"electron_barrier_eV": "The substrate's conduction edge less the Fermi level.", "hole_barrier_eV": "The Fermi level less the substrate's valence edge.", "work_of_separation_J_per_m2": "The energy to part the interface into two relaxed slabs, with the film still strained.", "shortest_distance_across_A": "The shortest distance between an atom of the substrate and one of the film.", "interface_dipole_eV": "How far joining raises the film's levels against the substrate's, from where a common vacuum level puts them."}, "search": ["the learned potential PET-MAD, with D3's dispersion, relaxed 32 placings, and has a work of separation of 2.01 J/m² for this one", "Mg₂SiO₄ ends, before relaxing and in one cell of its face, in MgO₂, Mg₂Si₂O₄ at 1.5 Å, Mg₂O₂ at 2.9 Å (the cut goes through a plane of Mg₂O₄, and leaves it partly filled, with MgO₂)", "PtAl ends, before relaxing and in one cell of its face, in PtAl, PtAl at 0.9 Å, PtAl at 2.4 Å", "PtAl is chiral, and the search may have laid it in either hand"], "other_endings": [], "bonding": "shortest distance across 1.78 Å (Al–O, the film's atom first); contacts within 1.17 times their covalent radii and 0.7 Å of both atoms' shortest: Al–O 4.2 per nm² at 1.78–1.85 Å, Pt–Mg 4.2 per nm² at 2.64–2.75 Å, Al–Mg 2.1 per nm² at 2.91 Å", "structure": {"cell_A": [[4.739, 0.0, 0.0], [0.0, 10.116, 0.0], [0.0, 0.0, 46.08]], "symbols": "Mg O O Mg Mg Si Si O O O O O O Mg Mg O O Mg Mg Si Si O O O O O O Mg Mg O O Mg Mg Si Si O O O O O O Mg Mg O O Mg Mg Si Si O O O O O O Mg Mg O O Mg Mg Si Si O O O O O O Mg Mg O O Mg Mg Si Si O O O O O O Mg Mg O O Mg Mg Si Si O O O O O O Mg Pt Al Al Pt Pt Al Al Pt Pt Al Al Pt Pt Al Al Pt Pt Al Al Pt Pt Al Al Pt Pt Al Al Pt Pt Al Al Pt Pt Al Al Pt Pt Al Al Pt", "substrate_atoms": 98, "positions_from_the_learned_potential_A": [[2.09, 5.65, 6.84], [1.82, 7.7, 7.0], [1.06, 3.77, 6.7], [0.11, 7.46, 8.42], [2.24, 2.26, 8.09], [2.21, 9.01, 7.96], [0.25, 4.17, 8.02], [0.85, 5.67, 8.33], [1.59, 0.41, 7.8], [3.81, 9.07, 8.08], [3.36, 4.26, 7.96], [0.95, 3.33, 9.27], [1.42, 8.57, 9.39], [0.12, 0.09, 9.34], [2.31, 5.0, 9.62], [3.62, 6.71, 9.8], [3.43, 1.7, 9.7], [0.03, 2.77, 11.04], [2.36, 7.91, 11.03], [2.75, 0.95, 11.0], [4.37, 5.99, 11.06], [3.67, 4.49, 11.04], [3.48, 9.59, 11.02], [1.13, 0.96, 10.99], [1.24, 5.96, 11.07], [3.43, 1.65, 12.34], [3.68, 6.71, 12.34], [2.37, 5.06, 12.52], [0.0, 0.0, 12.52], [1.31, 8.46, 12.71], [1.06, 3.4, 12.71], [4.7, 7.32, 14.01], [2.41, 2.26, 14.01], [2.02, 9.16, 14.01], [0.35, 4.11, 14.01], [1.05, 5.61, 14.01], [1.32, 0.55, 14.01], [3.64, 9.19, 14.01], [3.47, 4.13, 14.01], [1.06, 3.4, 15.31], [1.31, 8.46, 15.31], [0.0, 0.0, 15.49], [2.37, 5.06, 15.49], [3.68, 6.71, 15.68], [3.43, 1.65, 15.68], [0.04, 2.8, 16.98], [2.33, 7.85, 16.98], [2.72, 0.95, 16.98], [4.39, 6.01, 16.98], [3.69, 4.51, 16.98], [3.42, 9.57, 16.98], [1.1, 0.93, 16.98], [1.27, 5.98, 16.98], [3.43, 1.65, 18.28], [3.68, 6.71, 18.28], [2.37, 5.06, 18.46], [0.0, 0.0, 18.46], [1.31, 8.46, 18.65], [1.06, 3.4, 18.65], [4.7, 7.32, 19.95], [2.41, 2.26, 19.95], [2.02, 9.16, 19.95], [0.35, 4.11, 19.95], [1.05, 5.61, 19.95], [1.32, 0.55, 19.95], [3.64, 9.19, 19.95], [3.47, 4.13, 19.95], [1.06, 3.4, 21.25], [1.31, 8.46, 21.25], [0.0, 0.0, 21.43], [2.37, 5.06, 21.43], [3.68, 6.71, 21.62], [3.43, 1.65, 21.62], [0.04, 2.78, 22.9], [2.32, 7.89, 22.95], [2.73, 0.95, 22.92], [4.38, 6.0, 22.91], [3.67, 4.5, 22.92], [3.44, 9.58, 22.93], [1.11, 0.95, 22.93], [1.25, 5.98, 22.93], [3.46, 1.7, 24.19], [3.66, 6.67, 24.22], [2.34, 5.06, 24.4], [4.74, 0.04, 24.54], [1.29, 8.49, 24.57], [1.03, 3.44, 24.58], [4.74, 7.41, 25.77], [2.35, 2.24, 25.76], [2.05, 9.16, 25.9], [0.31, 4.09, 25.9], [0.99, 5.59, 25.95], [1.45, 0.54, 25.9], [3.64, 9.08, 25.85], [3.44, 4.12, 25.96], [1.08, 3.26, 27.1], [1.39, 8.19, 27.05], [2.36, 5.2, 27.38], [1.36, 0.18, 39.34], [3.76, 9.37, 39.38], [1.34, 7.82, 38.72], [3.7, 1.79, 38.61], [2.83, 9.35, 36.98], [0.44, 0.25, 37.04], [2.84, 1.78, 36.19], [0.48, 7.81, 36.17], [1.38, 0.25, 34.64], [3.74, 9.37, 34.63], [1.38, 7.85, 33.75], [3.75, 1.79, 33.74], [2.84, 9.39, 32.22], [0.46, 0.25, 32.17], [2.79, 1.78, 31.36], [0.48, 7.85, 31.33], [1.31, 0.21, 29.77], [3.7, 9.32, 29.68], [1.45, 7.84, 28.79], [3.67, 1.77, 29.08], [1.36, 5.24, 39.34], [3.76, 4.31, 39.38], [1.34, 2.76, 38.72], [3.7, 6.85, 38.61], [2.83, 4.3, 36.98], [0.44, 5.31, 37.04], [2.84, 6.83, 36.19], [0.48, 2.75, 36.17], [1.38, 5.31, 34.64], [3.74, 4.31, 34.63], [1.38, 2.78, 33.77], [3.75, 6.86, 33.75], [2.83, 4.34, 32.24], [0.45, 5.33, 32.22], [2.81, 6.86, 31.35], [0.48, 2.79, 31.38], [1.35, 5.27, 29.83], [3.72, 4.25, 29.8], [1.32, 2.7, 28.82], [3.78, 6.77, 29.05]], "relaxed_positions_A": [[2.09, 5.65, 6.84], [1.82, 7.7, 7.0], [1.06, 3.77, 6.7], [0.11, 7.46, 8.42], [2.24, 2.26, 8.09], [2.21, 9.01, 7.96], [0.25, 4.17, 8.02], [0.85, 5.67, 8.33], [1.59, 0.41, 7.8], [3.81, 9.07, 8.08], [3.36, 4.26, 7.96], [0.95, 3.33, 9.27], [1.42, 8.57, 9.39], [0.12, 0.09, 9.34], [2.31, 5.0, 9.62], [3.62, 6.71, 9.8], [3.43, 1.7, 9.7], [0.03, 2.77, 11.04], [2.36, 7.91, 11.03], [2.75, 0.95, 11.0], [4.37, 5.99, 11.06], [3.67, 4.49, 11.04], [3.48, 9.59, 11.02], [1.13, 0.96, 10.99], [1.24, 5.96, 11.07], [3.43, 1.65, 12.34], [3.68, 6.71, 12.34], [2.37, 5.06, 12.52], [0.0, 0.0, 12.52], [1.31, 8.46, 12.71], [1.06, 3.4, 12.71], [4.7, 7.32, 14.01], [2.41, 2.26, 14.01], [2.02, 9.16, 14.01], [0.35, 4.11, 14.01], [1.05, 5.61, 14.01], [1.32, 0.55, 14.01], [3.64, 9.19, 14.01], [3.47, 4.13, 14.01], [1.06, 3.4, 15.31], [1.31, 8.46, 15.31], [0.0, 0.0, 15.49], [2.37, 5.06, 15.49], [3.68, 6.71, 15.68], [3.43, 1.65, 15.68], [0.04, 2.8, 16.98], [2.33, 7.85, 16.98], [2.72, 0.95, 16.98], [4.39, 6.01, 16.98], [3.69, 4.51, 16.98], [3.42, 9.57, 16.98], [1.1, 0.93, 16.98], [1.27, 5.98, 16.98], [3.43, 1.65, 18.28], [3.68, 6.71, 18.28], [2.37, 5.06, 18.46], [0.0, 0.0, 18.46], [1.31, 8.46, 18.65], [1.06, 3.4, 18.65], [4.7, 7.32, 19.95], [2.41, 2.26, 19.95], [2.02, 9.16, 19.95], [0.35, 4.11, 19.95], [1.05, 5.61, 19.95], [1.32, 0.55, 19.95], [3.64, 9.19, 19.95], [3.47, 4.13, 19.95], [1.06, 3.4, 21.25], [1.31, 8.46, 21.25], [0.0, 0.0, 21.43], [2.37, 5.06, 21.43], [3.68, 6.71, 21.62], [3.43, 1.65, 21.62], [0.04, 2.78, 22.89], [2.32, 7.89, 22.94], [2.73, 0.94, 22.92], [4.38, 5.99, 22.91], [3.67, 4.49, 22.92], [3.44, 9.58, 22.93], [1.12, 0.94, 22.94], [1.25, 5.97, 22.93], [3.46, 1.69, 24.2], [3.66, 6.66, 24.22], [2.34, 5.05, 24.4], [4.74, 0.03, 24.55], [1.3, 8.48, 24.57], [1.03, 3.43, 24.59], [4.76, 7.4, 25.74], [2.33, 2.23, 25.75], [2.05, 9.14, 25.92], [0.32, 4.08, 25.91], [0.99, 5.58, 25.95], [1.45, 0.53, 25.91], [3.64, 9.05, 25.86], [3.44, 4.11, 25.97], [1.09, 3.27, 27.11], [1.4, 8.16, 27.06], [2.34, 5.18, 27.41], [1.36, 0.25, 39.37], [3.76, 9.43, 39.41], [1.34, 7.88, 38.74], [3.7, 1.86, 38.63], [2.83, 9.42, 37.01], [0.44, 0.32, 37.06], [2.84, 1.84, 36.21], [0.48, 7.87, 36.19], [1.38, 0.31, 34.66], [3.75, 9.43, 34.65], [1.37, 7.89, 33.78], [3.75, 1.85, 33.79], [2.84, 9.43, 32.26], [0.46, 0.3, 32.21], [2.79, 1.82, 31.42], [0.47, 7.9, 31.36], [1.34, 0.23, 29.83], [3.71, 9.36, 29.67], [1.46, 7.88, 28.82], [3.66, 1.8, 29.14], [1.36, 5.3, 39.37], [3.76, 4.38, 39.41], [1.34, 2.82, 38.74], [3.7, 6.91, 38.63], [2.83, 4.36, 37.01], [0.44, 5.37, 37.06], [2.84, 6.9, 36.21], [0.48, 2.82, 36.19], [1.38, 5.37, 34.66], [3.75, 4.37, 34.65], [1.38, 2.83, 33.8], [3.74, 6.92, 33.79], [2.82, 4.39, 32.26], [0.44, 5.37, 32.24], [2.81, 6.91, 31.39], [0.48, 2.82, 31.4], [1.36, 5.33, 29.86], [3.71, 4.28, 29.81], [1.32, 2.72, 28.86], [3.8, 6.79, 29.1]], "largest_force_eV_per_A": 0.041}, "notes_on_the_results": {"warnings": ["Mg₂SiO₄'s bare levels, and so the dipole, are those of its partly filled plane, and may be far from a real surface's. So may the line-up, where the crystals hardly bond."]}, "run_times": ["structure search with the learned potential PET-MAD and D3 (138 atoms): 417 s on 16 vCPUs (AMD EPYC).", "r²SCAN+rVV10 potentials and edges of a bulk crystal in our DFT code (28 atoms): 7 s on 16 vCPUs (Intel Xeon).", "HSE06 band edges of a bulk crystal in our DFT code (28 atoms): 14 s on 16 vCPUs (Intel Xeon).", "r²SCAN+rVV10 relaxation of a slab in our DFT code, 3 runs (40 to 138 atoms): 26 to 276 s each on 16 vCPUs (AMD EPYC).", "r²SCAN+rVV10 single point of a slab in our DFT code, 3 runs (40 to 138 atoms): 38 to 301 s each on 16 vCPUs (AMD EPYC)."]}